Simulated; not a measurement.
{"material": "Pm-3m VRh₃(111) on P-3m1 SnS₂(0001)", "family": "metals on semiconductors and insulators", "design": {"substrate": "SnS2", "film": "VRh3", "fit": 1}, "method": "One abrupt interface between two stoichiometric slabs in vacuum, at 0 K, with the film strained to the substrate. Indices are on the axes of each space group's standard setting. Each crystal was relaxed beforehand in r²SCAN+rVV10 in VASP. The learned potential PET-MAD ranked its faces and endings, and with D3 chose the arrangement, and but for magnetic metals and some other magnets set the film's thinning and inner displacements and each slab's far face, which DFT holds as they are. r²SCAN+rVV10 in our DFT code (PAW, 480 eV, dipole correction) relaxed up to 6 Å on each side of the interface, and the same atoms of each slab alone, for up to three pairs of endings. The values are those of the pair with the highest work of separation less the cost of its two cuts, which is the potential's less what the bare slabs gain in DFT. Band edges are those of the unstrained bulk crystals in HSE06, plus any spin–orbit shift from r²SCAN in VASP, lined up by the atoms' potentials in each slab's middle, and followed to the interface along any field there.", "check_against_measurements": {"summary": "The barriers were compared with published measurements on 249 pairs, whatever face was measured and with a pair's two barriers related by its measured gap, and were 0.45 eV off for electrons and 0.53 for holes (root mean square), with the largest misses on wide gaps. Their differences between two substrates under one metal beat predicting none, though for electrons only narrowly without the gaps of over 5 eV, but those between two metals on one substrate didn't: they were 0.44 eV off against 0.38, though 70% of those measured at 0.2 eV or more had the right sign. The works were compared with those of 62 pairs, mostly from liquid drops on ceramics or glass and then raised by 28% (the median by which the solid metals' calculated surface energies exceed their liquids' measured surface tensions), and were 0.76 J/m² too high on average, most of all on nitrides, SiC and diamond, and their differences were worse than predicting none (1.04 against 0.54 J/m²). The dipole is unchecked. Where two metals' barriers were calculated to differ by 0.65 eV or more, the measured difference was typically a third of that, so a ranking of metals is the calculation's, and may not hold in real contacts. The 25 electron barriers that were calculated at 0.6 eV or less, with 1.5 eV or more for holes, were 0.5 eV too low on average. About a fifth of the library was added after this comparison: most of its magnets, ordered alloys and semimetals, every crystal of over 24 atoms, and those with Pr, Nd or a noble gas. Eleven electron barriers with those metals, seven of them Cr's, were then 0.77 eV off, or 0.43 without Cr on BN, which was 2.2 eV too low. Three more were stopped unfinished.", "properties": {"electron barrier": {"bar": "missed, with an error in a change of substrate of 0.63 eV, against a bar of 0.40 and 1.31 for predicting no change", "least_change_taken_as_resolved": "0.65 eV"}, "hole barrier": {"bar": "missed, with an error in a change of substrate of 0.80 eV, against a bar of 0.40 and 1.71 for predicting no change", "least_change_taken_as_resolved": "0.8 eV"}}, "failed": {"a barrier's change between two metals on one substrate": "an error of 0.44 eV, against a bar of 0.40 and 0.38 for predicting no change", "work of separation": "an error in a change of 1.04 J/m², against a bar of 0.45 and 0.54 for predicting no change"}}, "known_limit": "Against measurements of liquid metals on crystals with a gap, this method's works of separation did worse than predicting no change. They are those of ideal, clean faces, and can be many times the measured ones, above all on diamond, SiC and nitrides.", "warnings": ["Nothing tests how far the two crystals would react in time, or whether this interface could be grown. Other faces, endings or oxygen contents can give very different values."], "caution": "Some of these results are doubtful; see the notes after them.", "substrate": {"formula": "SnS2", "space_group": "P-3m1", "lattice_lengths_A": [3.664, 3.664, 5.928], "face": "(0001)", "cells_in_the_ending": 1, "outer_planes_before_relaxing": "S, Sn at 1.5 Å, S at 2.9 Å", "on_the_relaxed_bare_face": "each element's outermost atom lies at a depth of 0.0 Å for S and 1.5 Å for Sn", "hse06_gap_eV": 2.28, "r2scan_rvv10_gap_without_spin_orbit_coupling_eV": 1.69, "spin_orbit_coupling_included": true, "bare_ionisation_energy_eV": 7.31, "bare_electron_affinity_eV": 5.03}, "film": {"formula": "VRh3", "space_group": "Pm-3m", "lattice_lengths_A": [3.769, 3.769, 3.769], "face": "(111)", "cells_in_the_ending": 1, "outer_planes_before_relaxing": "VRh₃, VRh₃ at 2.2 Å", "on_the_relaxed_bare_face": "each element's outermost atom lies at a depth of 0.0 Å for Rh and 0.2 Å for V", "note": "The lattice lengths are the unstrained crystal's, and the bare levels the strained film's.", "bare_work_function_eV": 4.87}, "fit": "3 cells of VRh₃(111) on 7 of SnS₂(0001), with [11-2] along [5-4-10], in 81.4 Å² and 156 atoms; the film is strained by +5.0% and +5.0% in the plane and −2.7% along its normal", "values": {"electron_barrier_eV": 0.72, "hole_barrier_eV": 1.57, "work_of_separation_J_per_m2": 2.58, "shortest_distance_across_A": 2.21, "interface_dipole_eV": -0.87}, "standard_errors": {}, "definitions": {"electron_barrier_eV": "The substrate's conduction edge less the Fermi level.", "hole_barrier_eV": "The Fermi level less the substrate's valence edge.", "work_of_separation_J_per_m2": "The energy to part the interface into two relaxed slabs, with the film still strained.", "shortest_distance_across_A": "The shortest distance between an atom of the substrate and one of the film.", "interface_dipole_eV": "How far joining raises the film's levels against the substrate's, from where a common vacuum level puts them."}, "search": ["the learned potential PET-MAD, with D3's dispersion, relaxed 32 placings, and has a work of separation of 2.63 J/m² for this one", "SnS₂ ends, before relaxing and in one cell of its face, in S, Sn at 1.5 Å, S at 2.9 Å", "VRh₃ ends, before relaxing and in one cell of its face, in VRh₃, VRh₃ at 2.2 Å"], "other_endings": [], "bonding": "shortest distance across 2.21 Å (V–S, the film's atom first); contacts within 1.17 times their covalent radii and 0.7 Å of both atoms' shortest: V–S 8.6 per nm² at 2.21–2.32 Å, Rh–S 17.2 per nm² at 2.22–2.40 Å", "structure": {"cell_A": [[-1.832, 9.519, 0.0], [-7.328, -6.346, 0.0], [0.0, 0.0, 48.0]], "symbols": "S Sn S S Sn S S Sn S S Sn S S Sn S S Sn S S Sn S S Sn S S Sn S S Sn S S Sn S S Sn S S Sn S S Sn S S Sn S S Sn S S Sn S S Sn S S Sn S S Sn S S Sn S S Sn S S Sn S S Sn S S Sn S S Sn S S Sn S S Sn S V Rh Rh Rh V Rh Rh Rh V Rh Rh Rh V Rh Rh Rh V Rh Rh Rh V Rh Rh Rh V Rh Rh Rh V Rh Rh Rh V Rh Rh Rh V Rh Rh Rh V Rh Rh Rh V Rh Rh Rh V Rh Rh Rh V Rh Rh Rh V Rh Rh Rh V Rh Rh Rh V Rh Rh Rh V Rh Rh Rh", "substrate_atoms": 84, "positions_from_the_learned_potential_A": [[-3.66, -2.11, 7.07], [-5.49, -3.17, 8.54], [-5.5, -1.05, 10.0], [-3.66, -2.12, 13.0], [-5.5, -3.17, 14.46], [-5.5, -1.06, 15.92], [-3.66, -2.12, 18.92], [-5.5, -3.17, 20.39], [-5.5, -1.06, 21.85], [-3.66, -2.22, 24.91], [-5.56, -3.2, 26.32], [-5.07, -1.05, 28.64], [-5.49, 1.06, 7.07], [-7.33, 0.0, 8.54], [-7.33, 2.12, 10.0], [-5.5, 1.06, 13.0], [-7.33, 0.0, 14.46], [-7.33, 2.12, 15.92], [-5.5, 1.06, 18.92], [-7.33, 0.0, 20.39], [-7.33, 2.12, 21.85], [-5.48, 1.09, 24.69], [-7.32, 0.07, 26.18], [-7.18, 2.43, 28.81], [-1.83, 1.06, 7.07], [-3.66, 0.0, 8.54], [-3.66, 2.12, 10.0], [-1.83, 1.06, 13.0], [-3.66, 0.0, 14.46], [-3.66, 2.12, 15.92], [-1.83, 1.06, 18.92], [-3.66, 0.0, 20.39], [-3.66, 2.12, 21.85], [-1.78, 1.04, 24.77], [-3.67, 0.01, 26.14], [-3.91, 1.78, 28.66], [-3.66, 4.23, 7.07], [-5.49, 3.18, 8.54], [-5.5, 5.29, 10.0], [-3.66, 4.23, 13.0], [-5.5, 3.17, 14.46], [-5.5, 5.29, 15.92], [-3.66, 4.23, 18.92], [-5.5, 3.17, 20.39], [-5.5, 5.29, 21.85], [-3.66, 4.21, 24.79], [-5.49, 3.16, 26.22], [-5.95, 5.26, 28.76], [-7.33, 4.23, 7.07], [-7.33, -6.34, 8.54], [-7.33, -4.23, 10.0], [-7.33, 4.23, 13.0], [0.0, 0.0, 14.46], [-7.33, -4.23, 15.92], [-7.33, 4.23, 18.92], [0.0, 0.0, 20.39], [-7.33, -4.23, 21.85], [-7.35, 4.22, 24.83], [-1.84, 9.43, 26.23], [-7.2, -4.65, 28.74], [-7.33, -2.11, 7.07], [-1.83, 3.18, 8.54], [-1.83, 5.29, 10.0], [-7.33, -2.12, 13.0], [-1.83, 3.17, 14.46], [-1.83, 5.29, 15.92], [-7.33, -2.12, 18.92], [-1.83, 3.17, 20.39], [-1.83, 5.29, 21.85], [-7.34, -2.11, 24.82], [-1.84, 3.16, 26.28], [-8.22, -1.42, 28.86], [-1.83, 7.41, 7.07], [-3.66, 6.35, 8.54], [-1.83, -1.05, 10.0], [-1.83, 7.4, 13.0], [-3.66, 6.35, 14.46], [-1.83, -1.06, 15.92], [-1.83, 7.4, 18.92], [-3.66, 6.35, 20.39], [-1.83, -1.06, 21.85], [-1.88, 7.36, 24.71], [-3.59, 6.28, 26.33], [-2.08, -0.78, 28.72], [-6.57, 1.05, 40.7], [-3.28, 4.21, 40.87], [-5.93, 3.63, 40.93], [-4.14, 1.63, 40.87], [-4.49, 3.21, 38.93], [-8.0, -0.04, 38.84], [-5.24, 0.49, 38.75], [-7.11, 2.63, 38.81], [-7.27, 4.22, 36.64], [-5.61, 2.09, 36.67], [-8.33, 1.53, 36.71], [-4.69, 4.74, 36.68], [-6.85, 1.1, 34.6], [-3.07, 4.17, 34.66], [-5.88, 3.67, 34.53], [-4.04, 1.55, 34.58], [-4.26, 3.15, 32.47], [-8.02, -0.01, 32.51], [-5.3, 0.51, 32.46], [-7.13, 2.62, 32.41], [-7.42, 4.24, 30.19], [-5.48, 2.08, 30.31], [-2.84, 2.69, 30.43], [-4.54, 4.76, 30.45], [-1.08, 2.11, 40.7], [-5.11, -1.08, 40.87], [-7.76, -1.66, 40.93], [-5.97, -3.66, 40.87], [-6.32, -2.08, 38.93], [-2.5, 1.02, 38.84], [-7.07, -4.8, 38.75], [-1.62, 3.69, 38.81], [-1.78, 5.28, 36.64], [-7.44, -3.2, 36.67], [-2.83, 2.59, 36.71], [-6.52, -0.55, 36.68], [-1.39, 2.08, 34.61], [-4.96, -1.07, 34.6], [-7.7, -1.6, 34.58], [-5.89, -3.73, 34.57], [-6.11, -2.13, 32.44], [-2.51, 1.03, 32.45], [-7.12, -4.79, 32.44], [-1.61, 3.67, 32.53], [-2.08, 5.31, 30.67], [-7.5, -3.09, 30.35], [-4.64, -2.6, 30.26], [-6.54, -0.55, 30.32], [-4.74, 6.34, 40.7], [-8.77, 3.16, 40.87], [-2.27, -0.6, 40.93], [-2.3, 6.92, 40.87], [-2.66, 8.49, 38.93], [-6.17, 5.25, 38.84], [-3.41, 5.78, 38.75], [-3.45, -1.6, 38.81], [-3.61, -0.01, 36.64], [-3.78, 7.38, 36.67], [-4.67, -2.7, 36.71], [-1.03, 0.51, 36.68], [-5.11, 6.41, 34.62], [-8.6, 3.15, 34.6], [-2.22, -0.57, 34.54], [-2.21, 6.85, 34.62], [-2.39, 8.51, 32.47], [-6.27, 5.3, 32.41], [-3.58, 5.77, 32.65], [-3.54, -1.62, 32.47], [-3.74, 0.01, 30.13], [-3.69, 7.37, 30.51], [-8.43, 1.44, 30.38], [-1.03, 0.48, 30.31]], "relaxed_positions_A": [[-3.66, -2.11, 7.07], [-5.49, -3.17, 8.54], [-5.5, -1.05, 10.0], [-3.66, -2.12, 13.0], [-5.5, -3.17, 14.46], [-5.5, -1.06, 15.92], [-3.66, -2.12, 18.92], [-5.5, -3.17, 20.39], [-5.5, -1.06, 21.85], [-3.67, -2.21, 24.83], [-5.56, -3.22, 26.24], [-5.08, -1.06, 28.72], [-5.49, 1.06, 7.07], [-7.33, 0.0, 8.54], [-7.33, 2.12, 10.0], [-5.5, 1.06, 13.0], [-7.33, 0.0, 14.46], [-7.33, 2.12, 15.92], [-5.5, 1.06, 18.92], [-7.33, 0.0, 20.39], [-7.33, 2.12, 21.85], [-5.49, 1.09, 24.6], [-7.31, 0.09, 26.14], [-7.16, 2.42, 28.92], [-1.83, 1.06, 7.07], [-3.66, 0.0, 8.54], [-3.66, 2.12, 10.0], [-1.83, 1.06, 13.0], [-3.66, 0.0, 14.46], [-3.66, 2.12, 15.92], [-1.83, 1.06, 18.92], [-3.66, 0.0, 20.39], [-3.66, 2.12, 21.85], [-1.78, 1.06, 24.68], [-3.67, 0.03, 26.06], [-3.9, 1.83, 28.74], [-3.66, 4.23, 7.07], [-5.49, 3.18, 8.54], [-5.5, 5.29, 10.0], [-3.66, 4.23, 13.0], [-5.5, 3.17, 14.46], [-5.5, 5.29, 15.92], [-3.66, 4.23, 18.92], [-5.5, 3.17, 20.39], [-5.5, 5.29, 21.85], [-3.66, 4.22, 24.75], [-5.53, 3.16, 26.13], [-5.93, 5.28, 28.84], [-7.33, 4.23, 7.07], [-7.33, -6.34, 8.54], [-7.33, -4.23, 10.0], [-7.33, 4.23, 13.0], [0.0, 0.0, 14.46], [-7.33, -4.23, 15.92], [-7.33, 4.23, 18.92], [0.0, 0.0, 20.39], [-7.33, -4.23, 21.85], [-7.35, 4.24, 24.69], [-1.83, 9.45, 26.13], [-7.24, -4.65, 28.86], [-7.33, -2.11, 7.07], [-1.83, 3.18, 8.54], [-1.83, 5.29, 10.0], [-7.33, -2.12, 13.0], [-1.83, 3.17, 14.46], [-1.83, 5.29, 15.92], [-7.33, -2.12, 18.92], [-1.83, 3.17, 20.39], [-1.83, 5.29, 21.85], [-7.35, -2.09, 24.79], [-1.85, 3.14, 26.23], [-8.16, -1.41, 28.89], [-1.83, 7.41, 7.07], [-3.66, 6.35, 8.54], [-1.83, -1.05, 10.0], [-1.83, 7.4, 13.0], [-3.66, 6.35, 14.46], [-1.83, -1.06, 15.92], [-1.83, 7.4, 18.92], [-3.66, 6.35, 20.39], [-1.83, -1.06, 21.85], [-1.88, 7.36, 24.66], [-3.6, 6.3, 26.27], [-2.05, -0.83, 28.8], [-6.58, 1.05, 40.81], [-3.28, 4.21, 40.98], [-5.94, 3.63, 41.04], [-4.14, 1.63, 40.98], [-4.5, 3.21, 39.03], [-8.0, -0.04, 38.95], [-5.24, 0.49, 38.86], [-7.12, 2.63, 38.92], [-7.28, 4.22, 36.75], [-5.62, 2.09, 36.78], [-8.33, 1.53, 36.81], [-4.69, 4.74, 36.79], [-6.88, 1.08, 34.7], [-3.07, 4.18, 34.76], [-5.9, 3.66, 34.64], [-4.04, 1.55, 34.67], [-4.26, 3.2, 32.56], [-8.01, -0.01, 32.57], [-5.32, 0.5, 32.56], [-7.13, 2.63, 32.5], [-7.42, 4.24, 30.24], [-5.47, 2.09, 30.43], [-2.86, 2.67, 30.54], [-4.52, 4.77, 30.51], [-1.08, 2.11, 40.81], [-5.11, -1.08, 40.98], [-7.77, -1.66, 41.04], [-5.97, -3.66, 40.98], [-6.33, -2.08, 39.03], [-2.51, 1.02, 38.95], [-7.08, -4.8, 38.86], [-1.62, 3.69, 38.92], [-1.78, 5.28, 36.75], [-7.45, -3.2, 36.78], [-2.84, 2.59, 36.81], [-6.53, -0.55, 36.79], [-1.43, 2.09, 34.71], [-4.98, -1.08, 34.69], [-7.71, -1.59, 34.69], [-5.88, -3.72, 34.67], [-6.09, -2.12, 32.5], [-2.49, 1.02, 32.56], [-7.12, -4.78, 32.53], [-1.63, 3.68, 32.6], [-2.09, 5.31, 30.67], [-7.52, -3.07, 30.43], [-4.61, -2.6, 30.35], [-6.52, -0.56, 30.41], [-4.75, 6.34, 40.81], [-8.78, 3.16, 40.98], [-2.27, -0.6, 41.04], [-2.31, 6.92, 40.98], [-2.66, 8.49, 39.03], [-6.17, 5.25, 38.95], [-3.41, 5.78, 38.86], [-3.46, -1.6, 38.92], [-3.62, -0.01, 36.75], [-3.78, 7.38, 36.78], [-4.67, -2.7, 36.81], [-1.03, 0.51, 36.79], [-5.12, 6.41, 34.7], [-8.62, 3.14, 34.69], [-2.22, -0.58, 34.65], [-2.2, 6.84, 34.71], [-2.37, 8.55, 32.54], [-6.27, 5.28, 32.5], [-3.58, 5.74, 32.72], [-3.54, -1.64, 32.56], [-3.73, 0.04, 30.15], [-3.67, 7.36, 30.62], [-8.42, 1.43, 30.45], [-1.06, 0.45, 30.41]], "largest_force_eV_per_A": 0.031}, "notes_on_the_results": {"warnings": ["The joined cell has rearranged, moving an atom of S in SnS₂ by 1.5 Å, and another search could end elsewhere.", "The crystals have begun to react or mix, and the values include that. These atoms have lost at least half of their shortest bonds to their own crystal, and are bonded to the other: 4 S of SnS₂ (from Sn to Rh) and 2 S of SnS₂ (from Sn to V)."]}, "run_times": ["structure search with the learned potential PET-MAD and D3 (156 atoms): 288 s on 16 vCPUs (AMD EPYC).", "r²SCAN+rVV10 potentials and edges of a bulk crystal in our DFT code (3 atoms): 4 s on 16 vCPUs (AMD EPYC).", "HSE06 band edges of a bulk crystal in our DFT code (3 atoms): 7 s on 16 vCPUs (Intel Xeon).", "r²SCAN+rVV10 relaxation of a slab in our DFT code, 3 runs (72 to 156 atoms): 20 to 642 s each on 16 vCPUs (AMD EPYC, Intel Xeon).", "r²SCAN+rVV10 single point of a slab in our DFT code (156 atoms): 311 s on 60 vCPUs (Intel Xeon).", "r²SCAN+rVV10 single point of a slab in our DFT code, 2 runs (72 to 84 atoms): 55 to 154 s each on 16 vCPUs (Intel Xeon)."]}